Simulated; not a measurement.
{"subject": "Diffusion of As along the Σ5 (310)[001] symmetric tilt boundary of Rh (fcc)", "series": ["Solutes and the host's own atoms diffusing along the Σ5 (310)[001] symmetric tilt boundary of Rh (fcc), in which the moving element changes", "Diffusion of As along grain boundaries of Rh (fcc), in which the boundary changes", "Diffusion of As along the Σ5 (310)[001] symmetric tilt boundary of metals, in which the host changes"], "method": "Plane-wave PAW r²SCAN, at a cutoff of 450 eV, with no spin–orbit coupling, zero-point energy, tunnelling or entropy. The periodic cell has 152 sites and one defect, 9.7 Å from its images. Its size is fixed, as are the atoms at its second boundary, 11.8 Å away. The perfect crystal's cell has 108 sites, and meshes that are about as dense. A learned potential proposed the defect's forms and the hops between them, some of several atoms at once, within about 4.5 Å of the boundary. An optimiser of ours then relaxed on r²SCAN's forces the forms that might be lowest, and the forms and saddles of the lowest routes, aiming at 0.03 eV/Å, on 4 k-points and with a Gaussian smearing of 0.25 eV. Those runs had no spin. It passed by those of the host's hops that the potential, corrected by the case's DFT results, put about 0.3 eV or more under their route's top. Hops in which atoms pass from site to site in a ring round the cell were left out. Each relaxed hop was traced from end to end, in steps that move no atom by more than about 1 Å, so a short one may have no points but its ends and its top. No frequencies were calculated. Each energy is a single point on 28 k-points, with a search for lower electronic states, extrapolated from a smearing of 0.15 eV. There the program solves a few k-points and interpolates to the rest, and the search's trials take a coarser mesh. The other methods are such single points on r²SCAN's deciding structures, on 28 k-points, scaled to their own volume of Rh: PBEsol (360 eV, lengths × 0.9943) and RPBE (360 eV, lengths × 1.0142). Lengths, charges and moments are r²SCAN's. A route is a chain of hops that carries As on without end, at least partly along the named direction, and its migration barrier is its highest point over that defect's lowest form. A guest and its vacancy or extra atom travel together, within about half the cell's width, so routes on which they part are left out. Each activation energy counts from the lowest state in its own cell, so where the boundary binds the mover it can have a higher one than the crystal and still carry more. An activation energy adds the cost of forming that defect from the lowest state of As in the same cell, with the host's atoms taken from or given to the perfect crystal.", "known_errors": "In random cases without a gap, a second search, twice as hard and on another potential, changed the easiest direction's value by 0.03 eV on average (2% of the mean value), and by over 0.1 eV in 4 of 32, and the other direction's by 0.02 eV on average (1% of the mean value), and by over 0.1 eV in 3 of 32. In tests, mostly of metals' grain boundaries, a new search in a cell of about twice the area changed the easiest direction's value by 0.15 eV on average (8% of the mean value), and by over 0.1 eV in 7 of 12, and the other direction's by 0.13 eV on average (6% of the mean value), and by over 0.1 eV in 3 of 11. One ordered boundary or interface at 0 K isn't a real one, which is more disordered and has many routes.", "lab_check": "This sort missed its lab check, of activation energies in metals. Differences between guests in one metal were off by 0.41 eV, or 148% of their measured size. Differences between metals' self-diffusion were off by 0.50 eV, or 54% of their measured size. Most guests' measurements are of the triple product, which includes segregation, and were compared with the route's top over the guest in the perfect crystal. The median of three of our higher-energy boundaries stood for a polycrystal. Each was taken in its easiest direction, though a real polycrystal needs the harder ones too.", "clean_boundary": {"method": "r²SCAN", "crystal": "fcc", "sigma": 5, "disorientation_deg": 36.87, "energy_J_m2": 1.458, "excess_volume_A": 0.35, "work_of_separation_J_m2": 4.14, "roomiest_hole_radius_A": 2.08, "roomiest_hole_radius_in_the_bulk_A": 1.9, "repeat_in_coincidence_cells": 1, "found_by": "A search of 3,467 trials on interatomic potentials, ranked by the learned PET-MAD, varied the grains' slide, the boundary's number of atoms and its repeat, at the crystal's composition. r²SCAN relaxed the lowest candidates, and this is the lowest of those that ended soundly, or the simplest that ties with it."}, "doubts": ["Some of these results are doubtful; see the notes after them."], "in_the_perfect_crystal": [{"defect": "As on a site", "searched": {"PET-MAD": {"starts": 5, "forms": 1}, "r²SCAN": {"forms": 1}}, "forms": [{"form": "A", "As": {"neighbours_A": {"Rh": [2.69, 2.69, 2.69, 2.69, 2.69, 2.69, 2.69, 2.69, 2.69, 2.69, 2.69, 2.69]}, "next_atom_beyond_those_A": 3.8, "Voronoi_volume_A3": 13.8, "from_the_nearest_Rh_site_A": 0.0, "Bader_charge_e": 0.12}, "over_the_lowest_form_eV": {"r²SCAN": 0.0}}], "lowest_form_over_the_lowest_state_of_As_here_eV": {"r²SCAN": 0.0, "PBEsol": 0.0, "RPBE": 0.0}}, {"defect": "As in place of Rh, with one Rh vacancy", "searched": {"PET-MAD": {"starts": 20, "forms": 4, "paths": 8}, "r²SCAN": {"forms": 1, "paths": 2}}, "forms": [{"form": "A", "As": {"neighbours_A": {"Rh": [2.58, 2.58, 2.58, 2.59, 2.7, 2.7, 2.77, 2.77, 2.77, 2.78, 2.84]}, "next_atom_beyond_those_A": 3.66, "Voronoi_volume_A3": 15.0, "from_the_nearest_Rh_site_A": 0.17, "Bader_charge_e": 0.11}, "emptiest_Rh_site_before_it_was_emptied": {"neighbours_A": {"Rh": [2.69, 2.69, 2.69, 2.69, 2.69, 2.69, 2.69, 2.69, 2.69, 2.69, 2.69, 2.69]}, "next_atom_beyond_those_A": 3.8, "Voronoi_volume_A3": 13.7}, "nearest_atom_to_that_site_now_A": 2.52, "As_to_that_A": 2.52, "over_the_lowest_form_eV": {"r²SCAN": 0.0}}], "lowest_form_over_the_lowest_state_of_As_here_eV": {"r²SCAN": 1.42, "PBEsol": 1.65, "RPBE": 1.34}, "main_hops": [{"hop": 1, "between_forms": ["A", "A"], "atoms_that_move_A": [["As", 2.35]], "As_at_the_top": {"neighbours_A": {"Rh": [2.36, 2.36, 2.36, 2.36]}, "next_atom_beyond_those_A": 2.97, "Voronoi_volume_A3": 16.8, "Bader_charge_e": 0.31}, "top_over_its_two_ends_eV": {"r²SCAN": [0.31, 0.31]}, "top_over_the_lowest_form_eV": {"r²SCAN": 0.31}}, {"hop": 2, "between_forms": ["A", "A"], "atoms_that_move_A": [["Rh", 2.62]], "Rh_at_the_top": {"neighbours_A": {"As": [2.32], "Rh": [2.47, 2.49, 2.67, 2.74, 2.74]}, "next_atom_beyond_those_A": 3.2, "Voronoi_volume_A3": 17.4, "Bader_charge_e": 0.01}, "top_over_its_two_ends_eV": {"r²SCAN": [1.32, 1.32]}, "top_over_the_lowest_form_eV": {"r²SCAN": 1.32}}], "lowest_route_in_any_direction": {"hops_in_a_repeat": 4, "repeat_A": 2.69, "highest_hop": 2, "migration_barrier_eV": {"r²SCAN": 1.32, "PBEsol": 1.47, "RPBE": 1.21}}}, {"defect": "As as an interstitial, or on a site beside an interstitial Rh atom", "not_calculated": "The learned potential put this defect's forms, and any routes that it found, over 1 eV above another's."}], "at_the_boundary": [{"defect": "As on a site", "searched": {"PET-MAD": {"starts": 23, "forms": 7}, "r²SCAN": {"forms": 1}}, "forms": [{"form": "A", "As": {"height_A": 0.65, "neighbours_A": {"Rh": [2.39, 2.52, 2.52, 2.54, 2.56, 2.72, 2.73, 2.74, 2.74]}, "next_atom_beyond_those_A": 3.29, "Voronoi_volume_A3": 14.0, "from_the_nearest_Rh_site_A": 0.07, "Bader_charge_e": 0.07}, "over_the_lowest_form_eV": {"r²SCAN": 0.0}}], "lowest_form_over_the_lowest_state_of_As_here_eV": {"r²SCAN": 0.0, "PBEsol": 0.0, "RPBE": 0.0}}, {"defect": "As in place of Rh, with one Rh vacancy", "searched": {"PET-MAD": {"starts": 167, "forms": 154, "paths": 552}, "r²SCAN": {"forms": 10, "paths": 8, "further_tops_looked_at": 18}}, "forms": [{"form": "A", "As": {"height_A": 0.57, "neighbours_A": {"Rh": [2.43, 2.43, 2.47, 2.49, 2.51, 2.52]}, "next_atom_beyond_those_A": 3.0, "Voronoi_volume_A3": 15.5, "from_the_nearest_Rh_site_A": 0.68, "Bader_charge_e": 0.15}, "emptiest_Rh_site_before_it_was_emptied": {"height_A": 1.77, "neighbours_A": {"Rh": [2.45, 2.6, 2.63, 2.63, 2.64, 2.64, 2.67, 2.67, 2.72, 2.72]}, "next_atom_beyond_those_A": 3.56, "Voronoi_volume_A3": 14.3}, "nearest_atom_to_that_site_now_A": 2.02, "As_to_that_A": 2.02, "over_the_lowest_form_eV": {"r²SCAN": 0.0}}, {"form": "B", "As": {"height_A": 0.63, "neighbours_A": {"Rh": [2.39, 2.45, 2.52, 2.53, 2.57, 2.62, 2.62, 2.75, 2.75]}, "next_atom_beyond_those_A": 3.41, "Voronoi_volume_A3": 13.6, "from_the_nearest_Rh_site_A": 0.08, "Bader_charge_e": 0.07}, "emptiest_Rh_site_before_it_was_emptied": {"height_A": 0.58, "neighbours_A": {"Rh": [2.45, 2.59, 2.59, 2.6, 2.61, 2.7, 2.7, 2.72, 2.72]}, "next_atom_beyond_those_A": 3.22, "Voronoi_volume_A3": 14.4}, "nearest_atom_to_that_site_now_A": 2.18, "As_to_that_A": 3.17, "over_the_lowest_form_eV": {"r²SCAN": 0.29}}, {"form": "C", "As": {"height_A": 0.66, "neighbours_A": {"Rh": [2.36, 2.51, 2.51, 2.52, 2.57, 2.67, 2.68, 2.76, 2.76]}, "next_atom_beyond_those_A": 3.37, "Voronoi_volume_A3": 13.9, "from_the_nearest_Rh_site_A": 0.09, "Bader_charge_e": 0.06}, "emptiest_Rh_site_before_it_was_emptied": {"height_A": 0.58, "neighbours_A": {"Rh": [2.45, 2.59, 2.59, 2.6, 2.61, 2.7, 2.7, 2.72, 2.72]}, "next_atom_beyond_those_A": 3.22, "Voronoi_volume_A3": 14.4}, "nearest_atom_to_that_site_now_A": 2.26, "As_to_that_A": 3.21, "over_the_lowest_form_eV": {"r²SCAN": 0.35}}, {"form": "D", "As": {"height_A": 0.17, "neighbours_A": {"Rh": [2.5, 2.51, 2.57, 2.57, 2.58, 2.76, 2.87, 2.9, 3.15]}, "next_atom_beyond_those_A": 3.5, "Voronoi_volume_A3": 16.4, "from_the_nearest_Rh_site_A": 0.57, "Bader_charge_e": 0.1}, "emptiest_Rh_site_before_it_was_emptied": {"height_A": 1.77, "neighbours_A": {"Rh": [2.45, 2.6, 2.63, 2.63, 2.64, 2.64, 2.67, 2.67, 2.72, 2.72]}, "next_atom_beyond_those_A": 3.56, "Voronoi_volume_A3": 14.3}, "nearest_atom_to_that_site_now_A": 1.96, "As_to_that_A": 1.96, "over_the_lowest_form_eV": {"r²SCAN": 0.44}}, {"form": "E", "As": {"height_A": 1.9, "neighbours_A": {"Rh": [2.39, 2.49, 2.52, 2.53, 2.56, 2.56, 2.7, 2.77, 2.83]}, "next_atom_beyond_those_A": 3.53, "Voronoi_volume_A3": 15.1, "from_the_nearest_Rh_site_A": 0.17, "Bader_charge_e": 0.15}, "emptiest_Rh_site_before_it_was_emptied": {"height_A": 0.99, "neighbours_A": {"Rh": [2.7, 2.7, 2.72, 2.72, 2.72, 2.72, 2.73, 2.73, 2.73, 2.77]}, "next_atom_beyond_those_A": 3.31, "Voronoi_volume_A3": 16.0}, "nearest_atom_to_that_site_now_A": 2.66, "As_to_that_A": 2.67, "over_the_lowest_form_eV": {"r²SCAN": 0.51}}, {"form": "F", "As": {"height_A": 1.89, "neighbours_A": {"Rh": [2.39, 2.49, 2.51, 2.54, 2.55, 2.57, 2.71, 2.71, 2.81, 2.89]}, "next_atom_beyond_those_A": 3.54, "Voronoi_volume_A3": 13.8, "from_the_nearest_Rh_site_A": 0.14, "Bader_charge_e": 0.16}, "emptiest_Rh_site_before_it_was_emptied": {"height_A": 0.58, "neighbours_A": {"Rh": [2.45, 2.59, 2.59, 2.6, 2.61, 2.7, 2.7, 2.72, 2.72]}, "next_atom_beyond_those_A": 3.22, "Voronoi_volume_A3": 14.4}, "nearest_atom_to_that_site_now_A": 2.2, "As_to_that_A": 4.57, "over_the_lowest_form_eV": {"r²SCAN": 0.63}}], "lowest_form_over_the_lowest_state_of_As_here_eV": {"r²SCAN": 0.93, "PBEsol": 1.11, "RPBE": 0.87}, "main_hops": [{"hop": 1, "between_forms": ["B", "one that isn't listed"], "atoms_that_move_A": [["Rh", 2.64]], "Rh_at_the_top": {"height_A": 0.56, "neighbours_A": {"Rh": [2.44, 2.51, 2.52, 2.68, 2.8, 3.07], "As": [2.64]}, "next_atom_beyond_those_A": 3.15, "Voronoi_volume_A3": 17.7, "Bader_charge_e": 0.01}, "top_over_the_lowest_form_eV": {"r²SCAN": 1.11}}, {"hop": 2, "between_forms": ["E", "D"], "atoms_that_move_A": [["Rh", 2.5], ["As", 2.08]], "As_at_the_top": {"height_A": 1.87, "neighbours_A": {"Rh": [2.35, 2.48, 2.51, 2.52, 2.59, 2.61, 2.64, 2.65, 2.88]}, "next_atom_beyond_those_A": 3.59, "Voronoi_volume_A3": 14.1, "Bader_charge_e": 0.15}, "top_over_its_two_ends_eV": {"r²SCAN": [0.62, 0.69]}, "top_over_the_lowest_form_eV": {"r²SCAN": 1.13}}, {"hop": 3, "between_forms": ["C", "B"], "atoms_that_move_A": [["As", 3.16]], "As_at_the_top": {"height_A": 0.29, "neighbours_A": {"Rh": [2.27, 2.28, 2.28, 2.46, 2.52]}, "next_atom_beyond_those_A": 3.22, "Voronoi_volume_A3": 16.3, "Bader_charge_e": 0.25}, "top_over_its_two_ends_eV": {"r²SCAN": [0.81, 0.86]}, "top_over_the_lowest_form_eV": {"r²SCAN": 1.16}}, {"hop": 4, "between_forms": ["F", "E"], "atoms_that_move_A": [["Rh", 2.58]], "Rh_at_the_top": {"height_A": 0.17, "neighbours_A": {"Rh": [2.39, 2.49, 2.56, 2.68, 2.77, 2.87, 3.04]}, "next_atom_beyond_those_A": 3.21, "Voronoi_volume_A3": 18.3, "Bader_charge_e": 0.03}, "top_over_its_two_ends_eV": {"r²SCAN": [0.58, 0.69]}, "top_over_the_lowest_form_eV": {"r²SCAN": 1.21}}], "lowest_route_along_[001]": {"hops_in_a_repeat": 8, "repeat_A": {"[001]": 3.8, "[1-30]": 0.0}, "highest_hop": 4, "migration_barrier_eV": {"r²SCAN": 1.21, "PBEsol": 1.25, "RPBE": 1.07}}, "lowest_route_along_[1-30]": {"hops_in_a_repeat": 8, "repeat_A": {"[001]": 0.0, "[1-30]": 6.01}, "highest_hop": 3, "migration_barrier_eV": {"r²SCAN": 1.16, "PBEsol": 1.25, "RPBE": 1.01}}}, {"defect": "As as an interstitial, or on a site beside an interstitial Rh atom", "searched": {"PET-MAD": {"starts": 147, "forms": 35, "paths": 612}, "r²SCAN": {"forms": 9, "paths": 12, "further_tops_looked_at": 13}}, "forms": [{"form": "A", "As": {"height_A": 0.76, "neighbours_A": {"Rh": [2.35, 2.35, 2.37, 2.39, 2.5, 2.5, 2.51, 2.78]}, "next_atom_beyond_those_A": 3.13, "Voronoi_volume_A3": 12.7, "from_the_nearest_Rh_site_A": 1.67, "Bader_charge_e": 0.24}, "host_atoms_well_off_their_sites": 1, "over_the_lowest_form_eV": {"r²SCAN": 0.0}}, {"form": "B", "As": {"height_A": 0.59, "neighbours_A": {"Rh": [2.43, 2.46, 2.46, 2.5, 2.53, 2.56, 2.67, 2.84, 2.99]}, "next_atom_beyond_those_A": 3.18, "Voronoi_volume_A3": 13.8, "from_the_nearest_Rh_site_A": 0.31, "Bader_charge_e": 0.14}, "Rh_atom_farthest_off_a_site": {"height_A": 1.16, "neighbours_A": {"Rh": [2.45, 2.51, 2.52, 2.54, 2.59, 2.63, 2.71, 2.73, 2.91, 2.98]}, "next_atom_beyond_those_A": 3.34, "Voronoi_volume_A3": 14.2, "from_the_nearest_Rh_site_A": 1.56}, "As_to_that_A": 4.48, "host_atoms_well_off_their_sites": 4, "over_the_lowest_form_eV": {"r²SCAN": 0.79}}, {"form": "C", "As": {"height_A": 1.1, "neighbours_A": {"Rh": [2.51, 2.52, 2.68, 2.68, 2.71, 2.72, 2.73, 2.75, 2.75, 2.77]}, "next_atom_beyond_those_A": 3.52, "Voronoi_volume_A3": 15.2, "from_the_nearest_Rh_site_A": 0.11, "Bader_charge_e": 0.12}, "Rh_atom_farthest_off_a_site": {"height_A": 0.77, "neighbours_A": {"Rh": [2.42, 2.42, 2.45, 2.47, 2.52, 2.56, 2.58, 2.74, 2.95, 3.0]}, "next_atom_beyond_those_A": 3.24, "Voronoi_volume_A3": 13.2, "from_the_nearest_Rh_site_A": 1.74}, "As_to_that_A": 4.42, "host_atoms_well_off_their_sites": 2, "over_the_lowest_form_eV": {"r²SCAN": 1.47}}], "lowest_form_over_the_lowest_state_of_As_here_eV": {"r²SCAN": 0.3, "PBEsol": 0.38, "RPBE": 0.28}, "main_hops": [{"hop": 1, "between_forms": ["A", "B"], "atoms_that_move_A": [["As", 2.2], ["Rh", 2.04], ["Rh", 1.62], ["Rh", 1.34], ["Rh", 1.12], ["Rh", 1.12]], "As_at_the_top": {"height_A": 0.34, "neighbours_A": {"Rh": [2.3, 2.32, 2.32, 2.33, 2.52, 2.59]}, "next_atom_beyond_those_A": 2.97, "Voronoi_volume_A3": 13.8, "Bader_charge_e": 0.28}, "top_over_its_two_ends_eV": {"r²SCAN": [1.26, 0.48]}, "top_over_the_lowest_form_eV": {"r²SCAN": 1.26}}, {"hop": 2, "between_forms": ["C", "A"], "atoms_that_move_A": [["Rh", 2.61], ["Rh", 2.14], ["As", 1.69], ["Rh", 1.17]], "As_at_the_top": {"height_A": 1.2, "neighbours_A": {"Rh": [2.57, 2.6, 2.64, 2.65, 2.67, 2.69, 2.71, 2.72, 2.78, 2.78, 2.82]}, "next_atom_beyond_those_A": 3.67, "Voronoi_volume_A3": 14.5, "Bader_charge_e": 0.09}, "top_over_its_two_ends_eV": {"r²SCAN": [0.28, 1.75]}, "top_over_the_lowest_form_eV": {"r²SCAN": 1.75}}], "lowest_route_along_[001]": {"hops_in_a_repeat": 6, "repeat_A": {"[001]": 3.8, "[1-30]": 0.0}, "highest_hop": 1, "migration_barrier_eV": {"r²SCAN": 1.26, "PBEsol": 1.42, "RPBE": 1.19}}, "lowest_route_along_[1-30]": {"hops_in_a_repeat": 6, "repeat_A": {"[001]": 0.0, "[1-30]": 6.01}, "highest_hop": 2, "migration_barrier_eV": {"r²SCAN": 1.75, "PBEsol": 1.72, "RPBE": 1.57}}}], "result": {"in the perfect crystal": {"carried_in_r²SCAN_by": "As in place of Rh, with one Rh vacancy", "activation_energy_eV": {"r²SCAN": 2.74, "PBEsol": 3.12, "RPBE": 2.55}}, "along [001]": {"carried_in_r²SCAN_by": "As as an interstitial, or on a site beside an interstitial Rh atom", "activation_energy_eV": {"r²SCAN": 1.57, "PBEsol": 1.8, "RPBE": 1.47}}, "along [1-30]": {"carried_in_r²SCAN_by": "As as an interstitial, or on a site beside an interstitial Rh atom", "activation_energy_eV": {"r²SCAN": 2.05, "PBEsol": 2.1, "RPBE": 1.85}}, "segregation_energy_eV_negative_if_bound": {"r²SCAN": -1.04, "PBEsol": -1.06, "RPBE": -0.96}, "easiest_top_over_the_lowest_state_in_the_perfect_crystal_eV": {"r²SCAN": 0.53, "PBEsol": 0.74, "RPBE": 0.51}, "easiest_direction_less_the_perfect_crystal_eV": {"r²SCAN": -1.17, "PBEsol": -1.32, "RPBE": -1.08}, "agreement": "The methods agree on the sign. In r²SCAN, PBEsol and RPBE the activation energy is lower along the boundary. They span 0.24 eV, or 18% of the largest.", "with_the_segregation_energy_counted": {"about": "That difference plus the segregation energy is the change in the activation energy of the flux of As, while it's dilute and in equilibrium with the perfect crystal. A strongly bound one soon fills its sites, and then gains less.", "easiest_direction_less_the_perfect_crystal_eV": {"r²SCAN": -2.21, "PBEsol": -2.38, "RPBE": -2.04}, "agreement": "The methods agree on the sign. In r²SCAN, PBEsol and RPBE that flux has a lower activation energy along the boundary. They span 0.34 eV, or 14% of the largest."}, "log10_rates": {"about": "The common logarithm of (kT/h) exp(−E/kT), per second, with that activation energy as E. The prefactor is assumed, and entropies and correlation are left out, so it may be off by a few powers of ten.", "at_100_C": {"easiest direction": {"r²SCAN": -8.3, "PBEsol": -11.4, "RPBE": -7.0, "spread": 4.4}, "perfect crystal": {"r²SCAN": -24.1, "PBEsol": -29.2, "RPBE": -21.5, "spread": 7.7}}, "at_400_C": {"easiest direction": {"r²SCAN": 1.4, "PBEsol": -0.3, "RPBE": 2.1, "spread": 2.4}, "perfect crystal": {"r²SCAN": -7.4, "PBEsol": -10.2, "RPBE": -5.9, "spread": 4.3}}}}, "structures": {"of": "As as an interstitial, or on a site beside an interstitial Rh atom, at the boundary, relaxed in r²SCAN", "cell_A": [[7.6012, 6.0093, 0.0], [-7.6012, 6.0093, 0.0], [0.0, 0.0, 23.541]], "boundary_at_z_A": 11.77, "symbols": "Rh Rh Rh Rh Rh Rh Rh Rh Rh Rh Rh Rh Rh Rh Rh Rh Rh Rh Rh Rh Rh Rh Rh Rh Rh Rh Rh Rh Rh Rh Rh Rh Rh Rh Rh Rh Rh Rh Rh Rh Rh Rh Rh Rh Rh Rh Rh Rh Rh Rh Rh Rh Rh Rh Rh Rh Rh Rh Rh Rh Rh Rh Rh Rh Rh Rh Rh Rh Rh Rh Rh Rh Rh Rh Rh Rh Rh Rh Rh Rh Rh Rh Rh Rh Rh Rh Rh Rh Rh Rh Rh Rh Rh Rh Rh Rh Rh Rh Rh Rh Rh Rh Rh Rh Rh Rh Rh Rh Rh Rh Rh Rh Rh Rh Rh Rh Rh Rh Rh Rh Rh Rh Rh Rh Rh Rh Rh Rh Rh Rh Rh Rh Rh Rh Rh Rh Rh Rh Rh Rh Rh Rh Rh Rh Rh Rh Rh Rh Rh Rh Rh Rh As", "lowest_form_A": [[-1.9, 8.8, 0.58], [-3.8, 6.89, 0.99], [-1.9, 11.11, 1.77], [-1.9, 8.11, 21.77], [-3.8, 9.9, 22.55], [-1.9, 11.8, 22.96], [1.9, 2.79, 0.58], [0.0, 0.88, 0.99], [1.9, 5.11, 1.77], [1.9, 2.1, 21.77], [0.0, 3.89, 22.55], [1.9, 5.79, 22.96], [1.9, 8.8, 0.58], [0.0, 6.89, 0.99], [1.9, 11.11, 1.77], [1.9, 8.11, 21.77], [0.0, 9.9, 22.55], [1.9, 11.8, 22.96], [5.7, 8.8, 0.58], [3.8, 6.89, 0.99], [5.7, 11.11, 1.77], [5.7, 8.11, 21.77], [3.8, 9.9, 22.55], [5.7, 11.8, 22.96], [-3.8, 9.31, 2.25], [-1.9, 7.51, 2.84], [-3.81, 11.7, 3.47], [-1.9, 9.89, 4.1], [-3.8, 8.1, 4.66], [-1.9, 6.3, 5.25], [-3.82, 10.5, 5.86], [-1.89, 8.69, 6.5], [-3.8, 6.9, 7.04], [-1.91, 11.11, 7.6], [-3.84, 9.28, 8.21], [-3.82, 11.73, 9.41], [-2.09, 9.91, 9.94], [-3.81, 8.09, 10.73], [-2.05, 6.07, 11.19], [-2.02, 9.25, 12.39], [-3.81, 11.14, 12.86], [-1.91, 6.92, 13.54], [-3.82, 8.72, 14.11], [-1.91, 10.53, 14.69], [-3.79, 6.32, 15.29], [-1.9, 8.13, 15.9], [-3.81, 9.93, 16.49], [-1.9, 11.72, 17.08], [-3.8, 7.51, 17.67], [-1.9, 9.32, 18.3], [-3.8, 11.12, 18.87], [-1.9, 6.9, 19.44], [-3.8, 8.71, 20.07], [-1.9, 10.52, 20.7], [-3.8, 6.31, 21.29], [0.0, 3.3, 2.25], [1.9, 1.5, 2.84], [-0.0, 5.69, 3.47], [1.9, 3.88, 4.09], [-0.0, 2.09, 4.65], [1.91, 0.3, 5.24], [-0.0, 4.5, 5.86], [1.88, 2.68, 6.46], [-0.0, 0.89, 7.03], [1.87, 5.1, 7.64], [-0.0, 3.28, 8.26], [1.89, 1.46, 8.87], [-0.0, 5.69, 9.53], [1.9, 3.84, 9.96], [-0.0, 2.11, 10.77], [1.94, 0.21, 11.19], [1.92, 3.2, 12.35], [-0.0, 5.04, 12.78], [1.91, 0.91, 13.57], [-0.0, 2.69, 14.05], [1.88, 4.5, 14.65], [-0.0, 0.32, 15.32], [1.89, 2.12, 15.91], [-0.0, 3.91, 16.48], [1.89, 5.7, 17.05], [-0.0, 1.52, 17.7], [1.9, 3.32, 18.3], [-0.0, 5.1, 18.87], [1.9, 0.89, 19.45], [-0.0, 2.7, 20.08], [1.9, 4.51, 20.7], [-0.0, 0.3, 21.29], [0.0, 9.3, 2.26], [1.9, 7.51, 2.84], [-0.0, 11.7, 3.47], [1.9, 9.89, 4.1], [0.0, 8.09, 4.68], [1.9, 6.3, 5.25], [-0.0, 10.51, 5.85], [1.89, 8.69, 6.5], [-0.0, 6.91, 7.1], [1.9, 11.11, 7.6], [-0.0, 9.3, 8.27], [1.88, 7.48, 8.92], [-0.0, 11.75, 9.45], [2.08, 9.91, 9.94], [-0.0, 7.5, 11.7], [2.04, 6.07, 11.19], [2.01, 9.24, 12.39], [-0.0, 11.26, 12.86], [1.9, 6.92, 13.54], [-0.0, 8.76, 14.11], [1.9, 10.53, 14.69], [-0.0, 6.32, 15.27], [1.89, 8.13, 15.9], [-0.0, 9.92, 16.5], [1.89, 11.72, 17.08], [-0.0, 7.51, 17.68], [1.9, 9.32, 18.3], [-0.0, 11.12, 18.89], [1.9, 6.9, 19.44], [-0.0, 8.7, 20.07], [1.9, 10.52, 20.7], [-0.0, 6.3, 21.28], [3.8, 9.31, 2.25], [5.7, 7.51, 2.84], [3.8, 11.7, 3.47], [5.7, 9.89, 4.09], [3.79, 8.1, 4.66], [5.69, 6.31, 5.24], [3.81, 10.5, 5.86], [5.72, 8.69, 6.46], [3.79, 6.9, 7.04], [5.72, 11.11, 7.64], [3.83, 9.28, 8.21], [5.71, 7.47, 8.87], [3.81, 11.72, 9.41], [5.69, 9.85, 9.96], [3.81, 8.09, 10.73], [5.65, 6.22, 11.19], [5.67, 9.22, 12.35], [3.8, 11.14, 12.86], [5.68, 6.92, 13.57], [3.81, 8.72, 14.11], [5.71, 10.51, 14.65], [3.79, 6.32, 15.29], [5.71, 8.13, 15.91], [3.81, 9.93, 16.49], [5.7, 11.71, 17.05], [3.8, 7.51, 17.67], [5.7, 9.32, 18.3], [3.8, 11.12, 18.87], [5.69, 6.9, 19.45], [3.8, 8.71, 20.07], [5.7, 10.52, 20.7], [3.8, 6.31, 21.29], [-1.88, 7.48, 8.92], [-0.0, 9.78, 11.01]], "top_of_the_easiest_route_A": [[-1.9, 8.8, 0.58], [-3.8, 6.89, 0.99], [-1.9, 11.11, 1.77], [-1.9, 8.11, 21.77], [-3.8, 9.9, 22.55], [-1.9, 11.8, 22.96], [1.9, 2.79, 0.58], [0.0, 0.88, 0.99], [1.9, 5.11, 1.77], [1.9, 2.1, 21.77], [0.0, 3.89, 22.55], [1.9, 5.79, 22.96], [1.9, 8.8, 0.58], [0.0, 6.89, 0.99], [1.9, 11.11, 1.77], [1.9, 8.11, 21.77], [0.0, 9.9, 22.55], [1.9, 11.8, 22.96], [5.7, 8.8, 0.58], [3.8, 6.89, 0.99], [5.7, 11.11, 1.77], [5.7, 8.11, 21.77], [3.8, 9.9, 22.55], [5.7, 11.8, 22.96], [-3.8, 9.29, 2.25], [-1.9, 7.49, 2.84], [-3.8, 11.68, 3.46], [-1.9, 9.86, 4.08], [-3.8, 8.06, 4.66], [-1.89, 6.26, 5.24], [-3.79, 10.45, 5.85], [-1.89, 8.64, 6.47], [-3.8, 6.84, 7.04], [-1.89, 11.05, 7.63], [-3.81, 9.24, 8.24], [-3.8, 11.61, 9.46], [-1.85, 9.8, 9.9], [-3.85, 7.92, 10.61], [-1.89, 6.12, 11.16], [-3.02, 9.64, 12.19], [-3.89, 11.79, 12.78], [-1.95, 7.05, 13.48], [-3.85, 8.73, 14.28], [-1.97, 10.6, 14.63], [-3.81, 6.36, 15.29], [-1.93, 8.19, 15.93], [-3.82, 10.0, 16.51], [-1.92, 11.79, 17.05], [-3.82, 7.56, 17.69], [-1.91, 9.37, 18.31], [-3.81, 11.16, 18.88], [-1.91, 6.93, 19.44], [-3.81, 8.73, 20.08], [-1.91, 10.54, 20.7], [-3.8, 6.32, 21.29], [0.0, 3.28, 2.25], [1.9, 1.48, 2.84], [0.0, 5.66, 3.47], [1.9, 3.85, 4.09], [0.01, 2.05, 4.66], [1.9, 0.25, 5.23], [0.0, 4.44, 5.86], [1.9, 2.62, 6.46], [0.0, 0.82, 7.04], [1.91, 5.03, 7.62], [-0.0, 3.2, 8.24], [1.88, 1.4, 8.87], [-0.0, 5.56, 9.42], [1.89, 3.8, 9.95], [0.01, 2.03, 10.8], [1.93, 0.12, 11.17], [1.88, 3.28, 12.34], [-0.02, 5.18, 12.81], [1.96, 1.0, 13.54], [0.02, 2.82, 14.06], [1.93, 4.62, 14.62], [-0.01, 0.4, 15.3], [1.86, 2.19, 15.93], [-0.0, 3.98, 16.48], [1.89, 5.77, 17.05], [-0.02, 1.56, 17.69], [1.89, 3.36, 18.31], [-0.0, 5.14, 18.87], [1.89, 0.92, 19.45], [-0.01, 2.73, 20.08], [1.9, 4.53, 20.7], [-0.0, 0.32, 21.3], [0.0, 9.29, 2.25], [1.91, 7.49, 2.84], [0.0, 11.68, 3.46], [1.91, 9.86, 4.08], [0.01, 8.06, 4.66], [1.91, 6.26, 5.23], [0.01, 10.46, 5.84], [1.92, 8.63, 6.45], [0.01, 6.84, 7.04], [1.91, 11.04, 7.61], [0.05, 9.24, 8.2], [1.96, 7.4, 8.83], [0.02, 11.64, 9.45], [1.95, 9.81, 9.92], [0.06, 7.9, 10.52], [1.84, 6.13, 11.14], [1.87, 9.32, 12.33], [0.01, 11.48, 12.83], [1.72, 7.05, 13.54], [-0.04, 8.79, 14.26], [1.89, 10.61, 14.68], [-0.04, 6.38, 15.28], [1.9, 8.2, 15.93], [-0.02, 10.02, 16.52], [1.89, 11.77, 17.07], [-0.01, 7.56, 17.68], [1.88, 9.37, 18.31], [-0.02, 11.16, 18.89], [1.89, 6.93, 19.45], [-0.01, 8.73, 20.07], [1.9, 10.54, 20.7], [-0.0, 6.32, 21.28], [3.8, 9.29, 2.25], [5.71, 7.49, 2.84], [3.8, 11.68, 3.47], [5.71, 9.86, 4.09], [3.81, 8.06, 4.66], [5.71, 6.25, 5.23], [3.81, 10.45, 5.85], [5.71, 8.63, 6.47], [3.82, 6.83, 7.04], [5.7, 11.03, 7.61], [3.82, 9.22, 8.23], [5.71, 7.41, 8.9], [3.82, 11.6, 9.44], [5.7, 9.8, 9.96], [3.79, 8.03, 10.83], [5.72, 6.16, 11.16], [5.7, 9.31, 12.35], [3.79, 11.2, 12.82], [5.74, 7.06, 13.56], [3.76, 8.81, 14.05], [5.68, 10.6, 14.64], [3.78, 6.43, 15.3], [5.69, 8.23, 15.9], [3.79, 9.98, 16.48], [5.69, 11.75, 17.07], [3.79, 7.57, 17.69], [5.7, 9.37, 18.3], [3.79, 11.15, 18.88], [5.69, 6.93, 19.45], [3.8, 8.74, 20.08], [5.7, 10.54, 20.7], [3.8, 6.32, 21.3], [-1.9, 7.39, 8.84], [-0.71, 9.38, 12.11]]}, "notes_on_the_results": {"doubts": ["For As as an interstitial, or on a site beside an interstitial Rh atom, at the boundary: its highest hop along [001] moves 6 atoms at once, by 9.4 Å in all, in a cell only 9.7 Å wide, so its barrier may depend on that width.", "For As as an interstitial, or on a site beside an interstitial Rh atom, at the boundary: its highest hop along [1-30] moves 4 atoms at once, by 7.6 Å in all, in a cell only 9.7 Å wide, so its barrier may depend on that width."]}, "run_times": ["search for forms and paths on the learned potential PET-MAD, 26 runs (107 to 153 atoms): 2 to 1,472 s each on 8 vCPUs (AMD EPYC, Intel Xeon).", "search for forms and paths on the learned potential PET-MAD, 2 runs (151 to 153 atoms): 3,835 to 4,096 s each on 16 vCPUs (AMD EPYC).", "force constants on the learned potential PET-MAD, from which DFT's optimiser starts, 18 runs (151 to 153 atoms): 39 to 202 s each on 8 vCPUs (AMD EPYC, Intel Xeon).", "r²SCAN relaxations of forms, paths and saddles in the DFT code, 26 runs (151 to 153 atoms): 14 to 171 s each on one H100.", "r²SCAN single point, with a search for lower electronic states, in the DFT code, 20 runs (107 to 153 atoms): 35 to 57 s each on one H100.", "PBEsol stresses of the perfect crystal, for its lattice, in the DFT code (1 atoms): 6 s on 16 vCPUs (AMD EPYC).", "PBEsol single point, with a search for lower electronic states, in the DFT code, 8 runs (151 to 153 atoms): 24 to 31 s each on one H100.", "RPBE stresses of the perfect crystal, for its lattice, in the DFT code (1 atoms): 5 s on 16 vCPUs (AMD EPYC).", "RPBE single point, with a search for lower electronic states, in the DFT code, 8 runs (151 to 153 atoms): 26 to 33 s each on one H100.", "r²SCAN single point, with a search for lower electronic states, in the DFT code, 2 runs (108 to 152 atoms): 39 to 40 s each on one H200.", "PBEsol single point, with a search for lower electronic states, in the DFT code (152 atoms): 24 s on one H200.", "RPBE single point, with a search for lower electronic states, in the DFT code (152 atoms): 23 s on one H200.", "r²SCAN relaxations of forms, paths and saddles in the DFT code, 4 runs (107 to 108 atoms): 367 to 734 s each on 8 vCPUs (AMD EPYC 9755).", "PBEsol single point, with a search for lower electronic states, in the DFT code, 4 runs (107 to 108 atoms): 139 to 468 s each on 8 vCPUs (AMD EPYC, AMD EPYC 9755).", "RPBE single point, with a search for lower electronic states, in the DFT code, 4 runs (107 to 108 atoms): 259 to 501 s each on 8 vCPUs (AMD EPYC, AMD EPYC 9755)."]}